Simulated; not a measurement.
{"material": "Fm-3m CaF₂(111) on P-3m1 AgBiS₂(0001)", "family": "junctions of semiconductors and insulators", "design": {"substrate": "AgBiS2", "film": "CaF2", "fit": 1}, "method": "Our DFT code. r²SCAN+rVV10 with PAW at 480 eV and a dipole correction, on two stoichiometric slabs that meet at one interface, in vacuum. A metal's slab is about 12 Å thick, and another's about 18 to 22 Å, or less in the densest crystals. The learned potential PET-MAD, with D3, thins the strained film, relaxes each slab's far face, and searches the placings of a few stored endings. It moves a magnetic metal, and some other magnets, only as a whole, and those thin as a usual metal does. For up to three pairs of endings, DFT then relaxes up to 6 Å on each side of the interface, with the rest of the film rigid, and the same atoms of each slab alone. The values are those of the pair with the highest work of separation less the cost of its two cuts, which is the potential's less what the bare slabs gain in DFT. Band edges are the unstrained bulk crystals' in HSE06, plus spin–orbit shifts from r²SCAN in VASP where an element is as heavy as Cu (in a magnet, only with Se, Br, Te or I). They are lined up by the atoms' potentials in each slab's middle, and followed to the interface along any field there. Where a metal's carriers enter r²SCAN's own bands, they are read just behind the relaxed atoms. The crystals were relaxed once beforehand in VASP's r²SCAN+rVV10, and PET-MAD ranked their faces.", "check_against_measurements": {"summary": "The valence offsets were compared with published measurements on 103 pairs, whatever face was measured, and the conduction offsets on 40, many of them derived from measured gaps. They were 0.91 and 0.93 eV off (root mean square). Half of the valence offsets were within 0.38 eV, but 19 missed by over 1 eV, and the worst by 3.9 eV. Sorted afterwards, those with a face that is said to be made neutral by a partly filled plane, or with a warning of a field, did no better than predicting no change, and those with a gap of over 6 eV were about 1.2 eV off. The work and the dipole are unchecked. About a fifth of the library was added after this comparison: most of its magnets, ordered alloys and semimetals, every crystal of over 24 atoms, and those with Pr, Nd or a noble gas.", "properties": {"valence offset": {"bar": "missed, with a mean error in a change of 0.92 eV, against a bar of 0.35 and 1.76 for predicting no change", "least_change_taken_as_resolved": "0.95 eV"}, "conduction offset": {"bar": "missed, with a mean error in a change of 0.70 eV, against a bar of 0.35 and 1.42 for predicting no change", "least_change_taken_as_resolved": "0.95 eV"}}}, "known_limit": "Our DFT code often warns that a k-mesh, which is shifted off Γ, lacks the crystal's symmetry. For 107 bulk crystals with that warning, the HSE06 gaps were within 0.1 eV of VASP's. Its effect on the slabs is untested.", "no_result": "The band edges of bulk AgBiS₂ couldn't be calculated, so no DFT was run on the interface. The electrons did not reach self-consistency.", "run_times": ["structure search with the learned potential PET-MAD and D3 (84 atoms): 155 s on 16 vCPUs (AMD EPYC).", "r²SCAN+rVV10 potentials and edges of a bulk crystal in our DFT code, 2 runs (3 to 12 atoms): 5 to 9 s each on 16 vCPUs (AMD EPYC, Intel Xeon).", "HSE06 band edges of a bulk crystal in our DFT code, 2 runs (3 to 12 atoms): 5 to 21 s each on 16 vCPUs (Intel Xeon).", "a step, with no result: 388 s on 16 vCPUs (AMD EPYC)."]}